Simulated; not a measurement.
{"material": "F-43m InAs(110) on P4/nmm BaHfN₂(001)", "family": "junctions of semiconductors and insulators", "design": {"substrate": "BaHfN2", "film": "InAs", "fit": 1}, "method": "One abrupt interface between two stoichiometric slabs in vacuum, at 0 K, with the film strained to the substrate. Indices are on the axes of each space group's standard setting. Each crystal was relaxed beforehand in r²SCAN+rVV10 in VASP. The learned potential PET-MAD ranked its faces and endings, and with D3 chose the arrangement, and but for magnetic metals and some other magnets set the film's thinning and inner displacements and each slab's far face, which DFT holds as they are. r²SCAN+rVV10 in our DFT code (PAW, 480 eV, dipole correction) relaxed up to 6 Å on each side of the interface, and the same atoms of each slab alone, for up to three pairs of endings. The values are those of the pair with the highest work of separation less the cost of its two cuts, which is the potential's less what the bare slabs gain in DFT. Band edges are those of the unstrained bulk crystals in HSE06, plus any spin–orbit shift from r²SCAN in VASP, lined up by the atoms' potentials in each slab's middle, and followed to the interface along any field there.", "check_against_measurements": {"summary": "The valence offsets were compared with published measurements on 103 pairs, whatever face was measured, and the conduction offsets on 40, many of them derived from measured gaps. They were 0.91 and 0.93 eV off (root mean square). Half of the valence offsets were within 0.38 eV, but 19 missed by over 1 eV, and the worst by 3.9 eV. Sorted afterwards, those with a face that is said to be made neutral by a partly filled plane, or with a warning of a field, did no better than predicting no change, and those with a gap of over 6 eV were about 1.2 eV off. The work and the dipole are unchecked. About a fifth of the library was added after this comparison: most of its magnets, ordered alloys and semimetals, every crystal of over 24 atoms, and those with Pr, Nd or a noble gas.", "properties": {"valence offset": {"bar": "missed, with a mean error in a change of 0.92 eV, against a bar of 0.35 and 1.76 for predicting no change", "least_change_taken_as_resolved": "0.95 eV"}, "conduction offset": {"bar": "missed, with a mean error in a change of 0.70 eV, against a bar of 0.35 and 1.42 for predicting no change", "least_change_taken_as_resolved": "0.95 eV"}}}, "known_limit": "Our DFT code often warns that a k-mesh, which is shifted off Γ, lacks the crystal's symmetry. For 107 bulk crystals with that warning, the HSE06 gaps were within 0.1 eV of VASP's. Its effect on the slabs is untested.", "warnings": ["Nothing tests how far the two crystals would react in time, or whether this interface could be grown. Other faces, endings or oxygen contents can give very different values."], "caution": "Some of these results are doubtful; see the notes after them.", "substrate": {"formula": "BaHfN2", "space_group": "P4/nmm", "lattice_lengths_A": [4.123, 4.123, 8.356], "face": "(001)", "cells_in_the_ending": 1, "outer_planes_before_relaxing": "BaN, Hf at 2.2 Å, N₂ at 2.9 Å", "on_the_relaxed_bare_face": "each element's outermost atom lies at a depth of 0.0 Å for Ba, 0.3 Å for N and 2.2 Å for Hf", "hse06_gap_eV": 2.14, "r2scan_rvv10_gap_without_spin_orbit_coupling_eV": 1.6, "spin_orbit_coupling_included": true, "bare_ionisation_energy_eV": 2.52, "bare_electron_affinity_eV": 0.37}, "film": {"formula": "InAs", "space_group": "F-43m", "lattice_lengths_A": [6.088, 6.088, 6.088], "face": "(110)", "cells_in_the_ending": 1, "outer_planes_before_relaxing": "InAs, InAs at 2.2 Å", "on_the_relaxed_bare_face": "each element's outermost atom lies at a depth of 0.0 Å for As and 0.8 Å for In", "note": "The lattice lengths are the unstrained crystal's, and the bare levels the strained film's.", "hse06_gap_eV": 0.29, "r2scan_rvv10_gap_without_spin_orbit_coupling_eV": 0.12, "spin_orbit_coupling_included": true, "bare_ionisation_energy_eV": 5.11, "bare_electron_affinity_eV": 4.81}, "fit": "2 cells of InAs(110) on 3 of BaHfN₂(001), with [1-10] along [100], in 51.0 Å² and 116 atoms; the film is strained by +1.6% and −4.2% in the plane and +0.6% along its normal", "values": {"valence_offset_eV": -0.76, "conduction_offset_eV": -2.61, "work_of_separation_J_per_m2": 0.42, "shortest_distance_across_A": 3.3, "interface_dipole_eV": 1.83, "alignment": "a broken gap (type III), with the lower conduction edge in InAs and the higher valence edge in BaHfN₂"}, "standard_errors": {"valence_offset_eV": 0.2, "conduction_offset_eV": 0.2, "interface_dipole_eV": 0.2}, "definitions": {"valence_offset_eV": "The film's valence edge less the substrate's.", "conduction_offset_eV": "The film's conduction edge less the substrate's.", "work_of_separation_J_per_m2": "The energy to part the interface into two relaxed slabs, with the film still strained.", "shortest_distance_across_A": "The shortest distance between an atom of the substrate and one of the film.", "interface_dipole_eV": "How far joining raises the film's levels against the substrate's, from where a common vacuum level puts them.", "standard_errors": "Rough allowances for tied endings, a field in a slab, charge in r²SCAN's bands or a semimetal's gap on the k-mesh. They aren't statistical, and leave out the method's own error."}, "search": ["the learned potential PET-MAD, with D3's dispersion, relaxed 32 placings, and has a work of separation of 0.62 J/m² for this one", "BaHfN₂ ends, before relaxing and in one cell of its face, in BaN, Hf at 2.2 Å, N₂ at 2.9 Å", "InAs ends, before relaxing and in one cell of its face, in InAs, InAs at 2.2 Å"], "other_endings": [], "bonding": "shortest distance across 3.30 Å (As–Ba, the film's atom first); contacts within 1.17 times their covalent radii and 0.7 Å of both atoms' shortest: As–Ba 3.9 per nm² at 3.30–3.48 Å", "structure": {"cell_A": [[4.123, 0.0, 0.0], [0.0, 12.368, 0.0], [0.0, 0.0, 61.44]], "symbols": "Ba N Hf N N Hf N Ba Ba N Hf N N Hf N Ba Ba N Hf N N Hf N Ba Ba N Hf N N Hf N Ba Ba N Hf N N Hf N Ba Ba N Hf N N Hf N Ba Ba N Hf N N Hf N Ba Ba N Hf N N Hf N Ba Ba N Hf N N Hf N Ba In As In As In As In As In As In As In As In As In As In As In As In As In As In As In As In As In As In As In As In As In As In As", "substrate_atoms": 72, "positions_from_the_learned_potential_A": [[0.0, 2.06, 6.67], [2.05, 12.36, 7.02], [2.06, 12.37, 8.98], [0.0, 12.37, 9.7], [2.06, 2.06, 9.7], [0.0, 2.06, 10.41], [0.0, 2.06, 12.39], [2.06, 0.0, 12.61], [0.0, 2.06, 15.14], [2.06, 0.0, 15.36], [2.06, 0.0, 17.34], [0.0, 0.0, 18.05], [2.06, 2.06, 18.05], [0.0, 2.06, 18.77], [0.0, 2.06, 20.75], [2.06, 0.0, 20.97], [0.0, 2.06, 23.5], [2.06, 0.0, 23.72], [2.06, 12.37, 25.69], [0.0, 12.36, 26.35], [2.06, 2.06, 26.37], [0.0, 2.04, 27.11], [4.11, 2.02, 29.05], [2.13, 12.34, 29.63], [0.0, 6.18, 6.67], [2.05, 4.12, 7.02], [2.06, 4.12, 8.98], [0.0, 4.12, 9.7], [2.06, 6.18, 9.7], [0.0, 6.18, 10.41], [0.0, 6.18, 12.39], [2.06, 4.12, 12.61], [0.0, 6.18, 15.14], [2.06, 4.12, 15.36], [2.06, 4.12, 17.34], [0.0, 4.12, 18.05], [2.06, 6.18, 18.05], [0.0, 6.18, 18.77], [0.0, 6.18, 20.75], [2.06, 4.12, 20.97], [0.0, 6.18, 23.5], [2.06, 4.12, 23.72], [2.06, 4.13, 25.7], [0.0, 4.13, 26.41], [2.07, 6.19, 26.4], [0.0, 6.2, 27.15], [4.12, 6.23, 29.09], [2.04, 4.06, 29.46], [0.0, 10.3, 6.67], [2.05, 8.24, 7.02], [2.06, 8.24, 8.98], [0.0, 8.24, 9.7], [2.06, 10.3, 9.7], [0.0, 10.31, 10.41], [0.0, 10.31, 12.39], [2.06, 8.25, 12.61], [0.0, 10.31, 15.14], [2.06, 8.25, 15.36], [2.06, 8.25, 17.34], [0.0, 8.25, 18.05], [2.06, 10.31, 18.05], [0.0, 10.31, 18.77], [0.0, 10.31, 20.75], [2.06, 8.25, 20.97], [0.0, 10.31, 23.5], [2.06, 8.25, 23.72], [2.06, 8.25, 25.7], [0.0, 8.26, 26.4], [2.07, 10.31, 26.39], [0.0, 10.32, 27.13], [4.11, 10.38, 29.08], [2.09, 8.25, 29.58], [0.06, 5.02, 54.01], [2.12, 3.66, 54.77], [2.12, 2.38, 52.44], [0.06, 0.78, 52.31], [0.06, 5.44, 50.15], [2.12, 3.84, 50.21], [2.12, 2.37, 48.03], [0.06, 0.78, 48.03], [0.06, 11.65, 45.86], [2.12, 3.87, 45.86], [2.12, 2.37, 43.7], [0.06, 0.78, 43.7], [0.06, 5.46, 41.53], [2.12, 3.87, 41.53], [2.12, 2.37, 39.37], [0.06, 0.78, 39.37], [0.06, 5.48, 37.23], [2.12, 3.88, 37.19], [2.11, 2.37, 35.06], [0.05, 0.79, 35.13], [0.04, 5.04, 33.31], [2.1, 3.61, 32.71], [0.06, 11.2, 54.01], [2.12, 9.85, 54.77], [2.12, 8.57, 52.44], [0.06, 6.97, 52.31], [0.06, 11.63, 50.15], [2.12, 10.02, 50.21], [2.12, 8.56, 48.03], [0.06, 6.96, 48.03], [0.06, 5.46, 45.86], [2.12, 10.05, 45.86], [2.12, 8.56, 43.7], [0.06, 6.96, 43.7], [0.06, 11.65, 41.53], [2.12, 10.05, 41.53], [2.12, 8.56, 39.37], [0.06, 6.96, 39.37], [0.06, 11.6, 37.29], [2.12, 10.01, 37.16], [2.12, 8.58, 34.95], [0.06, 6.98, 35.01], [0.05, 11.27, 33.4], [2.11, 9.96, 32.62]], "relaxed_positions_A": [[0.0, 2.06, 6.67], [2.05, 12.36, 7.02], [2.06, 12.37, 8.98], [0.0, 12.37, 9.7], [2.06, 2.06, 9.7], [0.0, 2.06, 10.41], [0.0, 2.06, 12.39], [2.06, 0.0, 12.61], [0.0, 2.06, 15.14], [2.06, 0.0, 15.36], [2.06, 0.0, 17.34], [0.0, 0.0, 18.05], [2.06, 2.06, 18.05], [0.0, 2.06, 18.77], [0.0, 2.06, 20.75], [2.06, 0.0, 20.97], [0.0, 2.06, 23.5], [2.06, 0.0, 23.72], [2.06, 12.36, 25.69], [0.0, 12.36, 26.36], [2.06, 2.06, 26.38], [0.0, 2.04, 27.1], [4.12, 2.01, 29.05], [2.09, 12.36, 29.51], [0.0, 6.18, 6.67], [2.05, 4.12, 7.02], [2.06, 4.12, 8.98], [0.0, 4.12, 9.7], [2.06, 6.18, 9.7], [0.0, 6.18, 10.41], [0.0, 6.18, 12.39], [2.06, 4.12, 12.61], [0.0, 6.18, 15.14], [2.06, 4.12, 15.36], [2.06, 4.12, 17.34], [0.0, 4.12, 18.05], [2.06, 6.18, 18.05], [0.0, 6.18, 18.77], [0.0, 6.18, 20.75], [2.06, 4.12, 20.97], [0.0, 6.18, 23.5], [2.06, 4.12, 23.72], [2.06, 4.13, 25.7], [0.0, 4.13, 26.41], [2.06, 6.18, 26.42], [0.0, 6.19, 27.15], [4.13, 6.19, 29.12], [2.06, 4.06, 29.38], [0.0, 10.3, 6.67], [2.05, 8.24, 7.02], [2.06, 8.24, 8.98], [0.0, 8.24, 9.7], [2.06, 10.3, 9.7], [0.0, 10.31, 10.41], [0.0, 10.31, 12.39], [2.06, 8.25, 12.61], [0.0, 10.31, 15.14], [2.06, 8.25, 15.36], [2.06, 8.25, 17.34], [0.0, 8.25, 18.05], [2.06, 10.31, 18.05], [0.0, 10.31, 18.77], [0.0, 10.31, 20.75], [2.06, 8.25, 20.97], [0.0, 10.31, 23.5], [2.06, 8.25, 23.72], [2.06, 8.24, 25.7], [0.0, 8.24, 26.4], [2.06, 10.3, 26.39], [0.0, 10.31, 27.12], [4.12, 10.33, 29.08], [2.07, 8.27, 29.5], [0.05, 5.04, 53.97], [2.11, 3.69, 54.73], [2.12, 2.41, 52.4], [0.05, 0.81, 52.27], [0.05, 5.47, 50.11], [2.11, 3.86, 50.17], [2.11, 2.39, 47.98], [0.05, 0.8, 47.98], [0.05, 11.67, 45.82], [2.11, 3.89, 45.82], [2.11, 2.39, 43.66], [0.05, 0.8, 43.66], [0.05, 5.49, 41.49], [2.11, 3.89, 41.49], [2.11, 2.39, 39.33], [0.05, 0.8, 39.33], [0.05, 5.5, 37.16], [2.11, 3.89, 37.15], [2.11, 2.4, 34.98], [0.05, 0.8, 35.05], [0.04, 5.11, 33.14], [2.11, 3.62, 32.65], [0.05, 11.22, 53.97], [2.11, 9.87, 54.73], [2.12, 8.59, 52.4], [0.05, 6.99, 52.27], [0.05, 11.65, 50.11], [2.11, 10.04, 50.17], [2.11, 8.58, 47.98], [0.05, 6.98, 47.98], [0.05, 5.49, 45.82], [2.11, 10.07, 45.82], [2.11, 8.58, 43.66], [0.05, 6.98, 43.66], [0.05, 11.67, 41.49], [2.11, 10.07, 41.49], [2.11, 8.58, 39.33], [0.05, 6.98, 39.33], [0.05, 11.63, 37.21], [2.11, 10.03, 37.13], [2.11, 8.62, 34.89], [0.05, 7.0, 34.95], [0.05, 11.3, 33.26], [2.11, 9.92, 32.57]], "largest_force_eV_per_A": 0.047}, "notes_on_the_results": {"warnings": ["r²SCAN all but closes InAs's gap, so its edges are less sure.", "In r²SCAN's narrower gaps the two crystals' bands overlap, so charge that passes between them may make the offsets too small."]}, "run_times": ["structure search with the learned potential PET-MAD and D3 (116 atoms): 188 s on 16 vCPUs (AMD EPYC).", "r²SCAN+rVV10 potentials and edges of a bulk crystal in our DFT code, 2 runs (2 to 8 atoms): 4 to 6 s each on 16 vCPUs (AMD EPYC).", "HSE06 band edges of a bulk crystal in our DFT code, 2 runs (2 to 8 atoms): 6 to 8 s each on 16 vCPUs (AMD EPYC, Intel Xeon).", "r²SCAN+rVV10 relaxation of a slab in our DFT code, 3 runs (44 to 116 atoms): 57 to 1,203 s each on 16 vCPUs (Intel Xeon).", "r²SCAN+rVV10 single point of a slab in our DFT code, 3 runs (44 to 116 atoms): 48 to 549 s each on 16 vCPUs (Intel Xeon)."]}